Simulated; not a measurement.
{"series": "Wet etching by F⁻, with 4 further water molecules: Si(OH)₃ bound to a bridging C", "what_changes": "the group that leaves", "about": "These values are gathered from the members' own records, and the series may have further members that aren't given here. A pair of members is compared in the methods that have both. The methods disagree on it if two put it in opposite orders, each by more than any stated margin, and it's otherwise too close to tell if one is within that margin. Signs are counted likewise. A percentage is null where the mean size is within the margin. Agreement between methods doesn't show that they're right.", "quantities": [{"quantity": "the free-energy barrier at 25 °C, in kJ/mol, as the largest rise from the separate reactants, their complex or an intermediate", "methods_and_checks": ["Each cluster is a free molecule, whose name gives the bond that breaks after a dash, or as atoms 1 and 2 of its SMILES, and one step's rate isn't a film's etch rate. The functionals' values are def2-TZVPD single points by PySCF 2.15.1, in SMD water unless another continuum is named, on B3LYP-D4's structures, which a learned potential proposed, and with B3LYP-D4's vibrations. Any CCSD(T) is Psi4 1.11's DLPNO, with MP2's correction to the basis limit and ωB97M-V's solvation. The separate reactants are the cluster alone, and the etchant with its waters, each at 1 mol/L but for water, which is pure. Every method's barrier is along the path whose top is the lowest found by ωB97M-V, though it may start from a minimum beside that path, and every method's highest free energy is on that same path, which needn't be the lowest by the other methods. These calculations missed their check against measurements. ωB97M-V's barriers are 13 kJ/mol (17%) off on average for molecules in water, and order 49 of 53 clearly different pairs rightly, but its differences are about as far off as the measured ones are large. Against films' etch rates it's 27 kJ/mol (30%) off for Si, Ge and their compounds, and 44 (54%) too low for metals' oxides. It orders only 24 of 35 clear pairs of films rightly, and wrongly makes nitride faster than silica in dilute HF, and Ge slower than Si in H₂O₂."], "members": [{"member": "Si(OH)₃–CH₃", "note": "Associative.", "ωB97M-V": 176.7, "PBE0-D3(BJ)": 172.1, "r²SCAN-D4": 159.5, "LC-ωPBE-D3(BJ)": 192.4, "CCSD(T)": 180.6, "ωB97M-V in C-PCM": 167.1}, {"member": "Si(OH)₃–CH₂SiH₃", "note": "Associative.", "ωB97M-V": 153.9, "PBE0-D3(BJ)": 151.5, "r²SCAN-D4": 140.8, "LC-ωPBE-D3(BJ)": 174.2, "ωB97M-V in C-PCM": 140.8}], "agreement": {"margin": 4.0, "all methods": {"on_each_member's_sign": {"agree": 2, "disagree": 0}, "on_each_pair's_order": {"agree": 1, "disagree": 0}}, "PBE0-D3(BJ) against ωB97M-V": {"on_each_member's_sign": {"agree": 2, "disagree": 0}, "on_each_pair's_order": {"agree": 1, "disagree": 0}, "mean_difference": -3.5, "mean_absolute_difference_as_percent_of_the_mean_size": 2.1, "mean_absolute_difference_in_changes_between_members_as_percent_of_their_mean_size": 9.6}, "r²SCAN-D4 against ωB97M-V": {"on_each_member's_sign": {"agree": 2, "disagree": 0}, "on_each_pair's_order": {"agree": 1, "disagree": 0}, "mean_difference": -15.1, "mean_absolute_difference_as_percent_of_the_mean_size": 9.2, "mean_absolute_difference_in_changes_between_members_as_percent_of_their_mean_size": 18.0}, "LC-ωPBE-D3(BJ) against ωB97M-V": {"on_each_member's_sign": {"agree": 2, "disagree": 0}, "on_each_pair's_order": {"agree": 1, "disagree": 0}, "mean_difference": 18.0, "mean_absolute_difference_as_percent_of_the_mean_size": 10.9, "mean_absolute_difference_in_changes_between_members_as_percent_of_their_mean_size": 20.2}, "ωB97M-V in C-PCM against ωB97M-V": {"on_each_member's_sign": {"agree": 2, "disagree": 0}, "on_each_pair's_order": {"agree": 1, "disagree": 0}, "mean_difference": -11.3, "mean_absolute_difference_as_percent_of_the_mean_size": 6.9, "mean_absolute_difference_in_changes_between_members_as_percent_of_their_mean_size": 15.4}}}, {"quantity": "the path's highest free energy above the separate reactants at 25 °C, in kJ/mol", "methods_and_checks": ["Each cluster is a free molecule, whose name gives the bond that breaks after a dash, or as atoms 1 and 2 of its SMILES, and one step's rate isn't a film's etch rate. The functionals' values are def2-TZVPD single points by PySCF 2.15.1, in SMD water unless another continuum is named, on B3LYP-D4's structures, which a learned potential proposed, and with B3LYP-D4's vibrations. Any CCSD(T) is Psi4 1.11's DLPNO, with MP2's correction to the basis limit and ωB97M-V's solvation. The separate reactants are the cluster alone, and the etchant with its waters, each at 1 mol/L but for water, which is pure. Every method's barrier is along the path whose top is the lowest found by ωB97M-V, though it may start from a minimum beside that path, and every method's highest free energy is on that same path, which needn't be the lowest by the other methods. These calculations missed their check against measurements. ωB97M-V's barriers are 13 kJ/mol (17%) off on average for molecules in water, and order 49 of 53 clearly different pairs rightly, but its differences are about as far off as the measured ones are large. Against films' etch rates it's 27 kJ/mol (30%) off for Si, Ge and their compounds, and 44 (54%) too low for metals' oxides. It orders only 24 of 35 clear pairs of films rightly, and wrongly makes nitride faster than silica in dilute HF, and Ge slower than Si in H₂O₂."], "members": [{"member": "Si(OH)₃–CH₃", "ωB97M-V": 176.7, "PBE0-D3(BJ)": 172.1, "r²SCAN-D4": 159.5, "LC-ωPBE-D3(BJ)": 192.4, "CCSD(T)": 180.6, "ωB97M-V in C-PCM": 167.1}, {"member": "Si(OH)₃–CH₂SiH₃", "ωB97M-V": 153.9, "PBE0-D3(BJ)": 151.5, "r²SCAN-D4": 140.8, "LC-ωPBE-D3(BJ)": 174.2, "ωB97M-V in C-PCM": 140.8}], "agreement": {"margin": 4.0, "all methods": {"on_each_member's_sign": {"agree": 2, "disagree": 0}, "on_each_pair's_order": {"agree": 1, "disagree": 0}}, "PBE0-D3(BJ) against ωB97M-V": {"on_each_member's_sign": {"agree": 2, "disagree": 0}, "on_each_pair's_order": {"agree": 1, "disagree": 0}, "mean_difference": -3.5, "mean_absolute_difference_as_percent_of_the_mean_size": 2.1, "mean_absolute_difference_in_changes_between_members_as_percent_of_their_mean_size": 9.6}, "r²SCAN-D4 against ωB97M-V": {"on_each_member's_sign": {"agree": 2, "disagree": 0}, "on_each_pair's_order": {"agree": 1, "disagree": 0}, "mean_difference": -15.1, "mean_absolute_difference_as_percent_of_the_mean_size": 9.2, "mean_absolute_difference_in_changes_between_members_as_percent_of_their_mean_size": 18.0}, "LC-ωPBE-D3(BJ) against ωB97M-V": {"on_each_member's_sign": {"agree": 2, "disagree": 0}, "on_each_pair's_order": {"agree": 1, "disagree": 0}, "mean_difference": 18.0, "mean_absolute_difference_as_percent_of_the_mean_size": 10.9, "mean_absolute_difference_in_changes_between_members_as_percent_of_their_mean_size": 20.2}, "ωB97M-V in C-PCM against ωB97M-V": {"on_each_member's_sign": {"agree": 2, "disagree": 0}, "on_each_pair's_order": {"agree": 1, "disagree": 0}, "mean_difference": -11.3, "mean_absolute_difference_as_percent_of_the_mean_size": 6.9, "mean_absolute_difference_in_changes_between_members_as_percent_of_their_mean_size": 15.4}}}]}